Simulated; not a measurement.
{"material": "C2/m Ga₄GeO₈(001) on Pbam PbZrO₃(001)", "family": "junctions of semiconductors and insulators", "design": {"substrate": "PbZrO3", "film": "Ga4GeO8", "fit": 1}, "method": "One abrupt interface between two stoichiometric slabs in vacuum, at 0 K, with the film strained to the substrate. Indices are on the axes of each space group's standard setting. Each crystal was relaxed beforehand in r²SCAN+rVV10 in VASP. The learned potential PET-MAD ranked its faces and endings, and with D3 chose the arrangement, and but for magnetic metals and some other magnets set the film's thinning and inner displacements and each slab's far face, which DFT holds as they are. r²SCAN+rVV10 in our DFT code (PAW, 480 eV, dipole correction) relaxed up to 6 Å on each side of the interface, and the same atoms of each slab alone, for up to three pairs of endings. The values are those of the pair with the highest work of separation less the cost of its two cuts, which is the potential's less what the bare slabs gain in DFT. Band edges are those of the unstrained bulk crystals in HSE06, plus any spin–orbit shift from r²SCAN in VASP, lined up by the atoms' potentials in each slab's middle, and followed to the interface along any field there.", "check_against_measurements": {"summary": "The valence offsets were compared with published measurements on 103 pairs, whatever face was measured, and the conduction offsets on 40, many of them derived from measured gaps. They were 0.91 and 0.93 eV off (root mean square). Half of the valence offsets were within 0.38 eV, but 19 missed by over 1 eV, and the worst by 3.9 eV. Sorted afterwards, those with a face that is said to be made neutral by a partly filled plane, or with a warning of a field, did no better than predicting no change, and those with a gap of over 6 eV were about 1.2 eV off. The work and the dipole are unchecked. About a fifth of the library was added after this comparison: most of its magnets, ordered alloys and semimetals, every crystal of over 24 atoms, and those with Pr, Nd or a noble gas.", "properties": {"valence offset": {"bar": "missed, with a mean error in a change of 0.92 eV, against a bar of 0.35 and 1.76 for predicting no change", "least_change_taken_as_resolved": "0.95 eV"}, "conduction offset": {"bar": "missed, with a mean error in a change of 0.70 eV, against a bar of 0.35 and 1.42 for predicting no change", "least_change_taken_as_resolved": "0.95 eV"}}}, "known_limit": "Our DFT code often warns that a k-mesh, which is shifted off Γ, lacks the crystal's symmetry. For 107 bulk crystals with that warning, the HSE06 gaps were within 0.1 eV of VASP's. Its effect on the slabs is untested.", "warnings": ["Only those faces of PbZrO₃ that have small cells were tried, so it may have one of lower energy.", "Nothing tests how far the two crystals would react in time, or whether this interface could be grown. Other faces, endings or oxygen contents can give very different values."], "caution": "Some of these results are doubtful; see the notes after them.", "substrate": {"formula": "PbZrO3", "space_group": "Pbam", "lattice_lengths_A": [5.88, 11.804, 8.193], "face": "(001)", "cells_in_the_ending": 1, "outer_planes_before_relaxing": "Zr₄O₄, O₄ at 0.5 Å, Pb₄O₄ at 2.3 Å", "on_the_relaxed_bare_face": "each element's outermost atom lies at a depth of 0.0 Å for O, 0.4 Å for Zr and 2.0 Å for Pb", "hse06_gap_eV": 3.53, "r2scan_rvv10_gap_without_spin_orbit_coupling_eV": 3.12, "spin_orbit_coupling_included": true, "bare_ionisation_energy_eV": 5.76, "bare_electron_affinity_eV": 2.23}, "film": {"formula": "Ga4GeO8", "space_group": "C2/m", "lattice_lengths_A": [12.183, 3.007, 9.402], "face": "(001)", "cells_in_the_ending": 1, "outer_planes_before_relaxing": "O, Ga at 0.8 Å, GaO at 1.3 Å, O at 1.9 Å", "on_the_relaxed_bare_face": "each element's outermost atom lies at a depth of 0.0 Å for O, 1.0 Å for Ga and 3.6 Å for Ge", "note": "The lattice lengths are the unstrained crystal's, and the bare levels the strained film's.", "hse06_gap_eV": 4.25, "r2scan_rvv10_gap_without_spin_orbit_coupling_eV": 3.02, "spin_orbit_coupling_included": true, "bare_ionisation_energy_eV": 9.36, "bare_electron_affinity_eV": 5.11}, "fit": "4 cells of Ga₄GeO₈(001) on 1 of PbZrO₃(001), with [010] along [100], in 69.4 Å² and 276 atoms; the film is strained by −2.2% and −3.1% in the plane and +2.1% along its normal", "values": {"valence_offset_eV": -0.86, "conduction_offset_eV": -0.14, "work_of_separation_J_per_m2": 1.88, "shortest_distance_across_A": 1.94, "interface_dipole_eV": 2.74, "alignment": "between types I and II, as the two conduction edges are nearly level"}, "standard_errors": {"work_of_separation_J_per_m2": 0.02, "valence_offset_eV": 0.05, "conduction_offset_eV": 0.05, "interface_dipole_eV": 0.08}, "definitions": {"valence_offset_eV": "The film's valence edge less the substrate's.", "conduction_offset_eV": "The film's conduction edge less the substrate's.", "work_of_separation_J_per_m2": "The energy to part the interface into two relaxed slabs, with the film still strained.", "shortest_distance_across_A": "The shortest distance between an atom of the substrate and one of the film.", "interface_dipole_eV": "How far joining raises the film's levels against the substrate's, from where a common vacuum level puts them.", "standard_errors": "Rough allowances for tied endings, a field in a slab, charge in r²SCAN's bands or a semimetal's gap on the k-mesh. They aren't statistical, and leave out the method's own error."}, "search": ["the learned potential PET-MAD, with D3's dispersion, relaxed 30 placings of 3 pairs of endings, and has a work of separation of 1.82 J/m² for this one", "PbZrO₃ ends, before relaxing and in one cell of its face, in Zr₄O₄, O₄ at 0.5 Å, Pb₄O₄ at 2.3 Å", "Ga₄GeO₈ ends, before relaxing and in one cell of its face, in O, Ga at 0.8 Å, GaO at 1.3 Å, O at 1.9 Å"], "other_endings": ["in the same DFT with PbZrO₃ ending in O₄, Zr₄O₄ at 0.5 Å, Pb₄O₄ at 2.4 Å, which ranks 0.04 J/m² behind: valence offset −0.96 eV, conduction offset −0.24 eV, dipole +2.59 eV and work of separation 1.84 J/m², with a bare ionisation energy of 5.81 eV for PbZrO₃ and Ga–O nearest across (its joined cell's furthest atom, of O, moved 0.81 Å; less sure, for the start of a reaction or of mixing)", "in the same DFT with PbZrO₃ ending in Pb₄O₄, Zr₄O₄ at 1.9 Å, O₄ at 2.3 Å, which ranks 1.51 J/m² behind: valence offset −3.84 eV, conduction offset −3.12 eV, dipole +0.15 eV and work of separation 0.37 J/m², with a bare ionisation energy of 5.37 eV for PbZrO₃ and O–Pb nearest across (its joined cell's furthest atom, of O, moved 0.77 Å; less sure, for charge in r²SCAN's own bands)", "another pair of endings ties with the first, in this ranking or in the potential's alone, so its values could have come first"], "bonding": "shortest distance across 1.94 Å (Ga–O, the film's atom first); contacts within 1.17 times their covalent radii and 0.7 Å of both atoms' shortest: Ga–O 8.6 per nm² at 1.94–2.04 Å, O–Zr 11.5 per nm² at 2.01–2.66 Å", "structure": {"cell_A": [[5.88, 0.0, 0.0], [0.0, 11.804, 0.0], [0.0, 0.0, 60.48]], "symbols": "Pb Pb Pb Pb O O O O O O O O Zr Zr Zr Zr O O O O Pb Pb Pb Pb O O O O O O O O Zr Zr Zr Zr O O O O Pb Pb Pb Pb O O O O O O O O Zr Zr Zr Zr O O O O Pb Pb Pb Pb O O O O O O O O Zr Zr Zr Zr O O O O Pb Pb Pb Pb O O O O O O O O Zr Zr Zr Zr O O O O Pb Pb Pb Pb O O O O O O O O Zr Zr Zr Zr O O O O O Ga O Ga O O Ge O O Ga O Ga O O Ga O Ga O O Ge O O Ga O Ga O O Ga O Ga O O Ge O O Ga O Ga O O Ga O Ga O O Ge O O Ga O Ga O O Ga O Ga O O Ge O O Ga O Ga O O Ga O Ga O O Ge O O Ga O Ga O O Ga O Ga O O Ge O O Ga O Ga O O Ga O Ga O O Ge O O Ga O Ga O O Ga O Ga O O Ge O O Ga O Ga O O Ga O Ga O O Ge O O Ga O Ga O O Ga O Ga O O Ge O O Ga O Ga O O Ga O Ga O O Ge O O Ga O Ga O", "substrate_atoms": 120, "positions_from_the_learned_potential_A": [[1.12, 1.36, 6.78], [4.75, 10.45, 6.79], [4.07, 4.54, 6.79], [1.8, 7.26, 6.79], [1.06, 10.87, 6.92], [4.81, 0.95, 6.92], [4.0, 6.84, 6.92], [1.88, 4.95, 6.92], [0.33, 2.7, 8.6], [5.56, 9.1, 8.59], [2.61, 8.61, 8.6], [3.27, 3.2, 8.6], [1.44, 4.42, 8.88], [4.43, 7.38, 8.88], [1.5, 10.32, 8.88], [4.38, 1.48, 8.88], [5.88, 5.9, 8.95], [2.94, 11.8, 8.95], [5.88, 11.8, 9.42], [2.94, 5.9, 9.42], [1.17, 1.44, 10.96], [4.7, 10.37, 10.96], [4.11, 4.47, 10.96], [1.76, 7.35, 10.96], [1.34, 9.96, 10.95], [4.55, 1.85, 10.95], [4.27, 7.75, 10.95], [1.61, 4.05, 10.95], [0.0, 0.0, 12.61], [2.94, 5.9, 12.61], [0.0, 5.9, 12.82], [2.94, 0.0, 12.82], [4.46, 7.37, 13.0], [1.42, 4.43, 13.0], [4.36, 1.47, 13.0], [1.52, 10.34, 13.0], [5.7, 8.99, 13.26], [0.18, 2.82, 13.26], [3.12, 3.09, 13.26], [2.76, 8.72, 13.26], [1.23, 1.52, 15.05], [4.65, 10.28, 15.05], [4.17, 4.38, 15.05], [1.71, 7.42, 15.05], [1.18, 10.69, 15.05], [4.7, 1.11, 15.05], [4.12, 7.01, 15.05], [1.76, 4.79, 15.05], [0.18, 2.82, 16.84], [5.7, 8.99, 16.84], [2.76, 8.72, 16.84], [3.12, 3.09, 16.84], [1.42, 4.43, 17.1], [4.46, 7.37, 17.1], [1.52, 10.34, 17.1], [4.36, 1.47, 17.1], [0.0, 5.9, 17.28], [2.94, 0.0, 17.28], [0.0, 0.0, 17.49], [2.94, 5.9, 17.49], [1.19, 1.45, 19.15], [4.69, 10.35, 19.15], [4.13, 4.45, 19.15], [1.75, 7.35, 19.15], [1.32, 9.95, 19.15], [4.56, 1.86, 19.15], [4.26, 7.76, 19.15], [1.62, 4.04, 19.15], [0.0, 0.0, 20.8], [2.94, 5.9, 20.8], [0.0, 5.9, 21.01], [2.94, 0.0, 21.01], [4.46, 7.37, 21.19], [1.42, 4.43, 21.19], [4.36, 1.47, 21.19], [1.52, 10.34, 21.19], [5.7, 8.99, 21.46], [0.18, 2.82, 21.46], [3.12, 3.09, 21.46], [2.76, 8.72, 21.46], [1.23, 1.52, 23.24], [4.65, 10.28, 23.24], [4.17, 4.38, 23.24], [1.71, 7.42, 23.24], [1.18, 10.69, 23.24], [4.7, 1.11, 23.24], [4.12, 7.01, 23.24], [1.76, 4.79, 23.24], [0.16, 2.85, 24.93], [5.71, 8.99, 25.09], [2.79, 8.75, 24.92], [3.12, 3.09, 25.09], [1.36, 4.46, 25.28], [4.41, 7.39, 25.33], [1.58, 10.36, 25.28], [4.41, 1.49, 25.33], [5.81, 5.89, 25.42], [3.01, 11.79, 25.42], [0.04, 11.8, 25.64], [2.9, 5.9, 25.64], [1.35, 1.53, 27.25], [4.85, 10.31, 27.25], [3.97, 4.4, 27.25], [1.58, 7.43, 27.24], [1.43, 9.92, 27.34], [4.68, 1.95, 27.37], [4.14, 7.85, 27.37], [1.51, 4.02, 27.34], [0.24, 0.01, 28.76], [2.7, 5.92, 28.76], [5.79, 6.14, 28.48], [3.04, 0.23, 28.48], [4.24, 7.11, 29.33], [1.03, 4.7, 29.3], [4.58, 1.2, 29.34], [1.91, 10.6, 29.3], [5.3, 8.59, 30.25], [0.36, 2.79, 29.85], [3.52, 2.69, 30.25], [2.59, 8.69, 29.85], [5.15, 5.38, 53.7], [5.15, 6.82, 52.64], [5.15, 8.67, 52.99], [3.68, 9.79, 52.73], [3.68, 6.67, 51.55], [5.15, 4.44, 50.85], [3.68, 5.47, 50.1], [5.15, 6.53, 49.53], [3.68, 4.77, 48.38], [5.15, 7.33, 47.91], [3.68, 8.36, 47.73], [5.15, 4.29, 47.25], [5.15, 6.16, 46.46], [5.15, 9.95, 45.88], [3.68, 5.92, 45.09], [3.68, 7.75, 44.61], [5.15, 8.78, 44.43], [5.15, 5.44, 43.97], [5.15, 9.53, 42.74], [5.15, 4.78, 42.25], [3.68, 5.92, 41.75], [3.68, 10.01, 40.53], [3.68, 6.67, 40.06], [5.15, 7.7, 39.88], [5.15, 9.54, 39.4], [3.68, 5.5, 38.61], [3.68, 9.29, 38.03], [5.15, 5.26, 37.24], [5.15, 7.1, 36.76], [3.68, 8.12, 36.58], [3.68, 4.77, 36.13], [3.68, 8.88, 34.9], [0.73, 4.12, 34.4], [5.15, 5.33, 33.93], [5.09, 9.41, 32.72], [5.2, 6.11, 32.27], [3.72, 7.09, 31.74], [3.74, 9.17, 31.42], [5.19, 5.1, 30.73], [3.68, 11.29, 53.7], [3.68, 0.92, 52.64], [3.68, 2.77, 52.99], [2.21, 3.89, 52.73], [2.21, 0.77, 51.55], [3.68, 10.34, 50.85], [2.21, 11.37, 50.1], [3.68, 0.63, 49.53], [2.21, 10.67, 48.38], [3.68, 1.43, 47.91], [2.21, 2.46, 47.73], [3.68, 10.19, 47.25], [3.68, 0.26, 46.46], [3.68, 4.05, 45.88], [2.21, 0.02, 45.09], [2.21, 1.85, 44.61], [3.68, 2.88, 44.43], [3.68, 11.34, 43.97], [3.68, 3.63, 42.74], [3.68, 10.68, 42.25], [2.21, 0.02, 41.75], [2.21, 4.11, 40.53], [2.21, 0.77, 40.06], [3.68, 1.8, 39.88], [3.68, 3.63, 39.4], [2.21, 11.4, 38.61], [2.21, 3.39, 38.03], [3.68, 11.16, 37.24], [3.68, 1.19, 36.76], [2.21, 2.22, 36.58], [2.21, 10.67, 36.11], [2.21, 2.98, 34.88], [5.14, 10.05, 34.43], [3.67, 11.24, 33.94], [3.73, 3.51, 32.72], [3.63, 0.21, 32.27], [2.15, 1.24, 32.17], [2.24, 3.05, 31.67], [3.63, 11.0, 30.72], [2.21, 5.38, 53.7], [2.21, 6.82, 52.64], [2.21, 8.67, 52.99], [0.74, 9.79, 52.73], [0.74, 6.67, 51.55], [2.21, 4.44, 50.85], [0.74, 5.47, 50.1], [2.21, 6.53, 49.53], [0.74, 4.77, 48.38], [2.21, 7.33, 47.91], [0.74, 8.36, 47.73], [2.21, 4.29, 47.25], [2.21, 6.16, 46.46], [2.21, 9.95, 45.88], [0.74, 5.92, 45.09], [0.74, 7.75, 44.61], [2.21, 8.78, 44.43], [2.21, 5.44, 43.97], [2.21, 9.53, 42.74], [2.21, 4.78, 42.25], [0.74, 5.92, 41.75], [0.74, 10.01, 40.53], [0.74, 6.67, 40.06], [2.21, 7.7, 39.88], [2.21, 9.54, 39.4], [0.74, 5.5, 38.61], [0.74, 9.29, 38.03], [2.21, 5.26, 37.24], [2.21, 7.1, 36.76], [0.74, 8.12, 36.58], [0.74, 4.77, 36.11], [0.73, 8.88, 34.88], [3.69, 4.14, 34.43], [2.23, 5.3, 33.94], [2.28, 9.33, 32.68], [2.27, 6.12, 32.29], [0.8, 7.14, 32.17], [0.7, 8.95, 31.67], [2.07, 4.83, 31.01], [0.74, 11.29, 53.7], [0.74, 0.92, 52.64], [0.74, 2.77, 52.99], [5.15, 3.89, 52.73], [5.15, 0.77, 51.55], [0.74, 10.34, 50.85], [5.15, 11.37, 50.1], [0.74, 0.63, 49.53], [5.15, 10.67, 48.38], [0.74, 1.43, 47.91], [5.15, 2.46, 47.73], [0.74, 10.19, 47.25], [0.74, 0.26, 46.46], [0.74, 4.05, 45.88], [5.15, 0.02, 45.09], [5.15, 1.85, 44.61], [0.74, 2.88, 44.43], [0.74, 11.34, 43.97], [0.74, 3.63, 42.74], [0.74, 10.68, 42.25], [5.15, 0.02, 41.75], [5.15, 4.11, 40.53], [5.15, 0.77, 40.06], [0.74, 1.8, 39.88], [0.74, 3.63, 39.4], [5.15, 11.4, 38.61], [5.15, 3.39, 38.03], [0.74, 11.16, 37.24], [0.74, 1.19, 36.76], [5.15, 2.22, 36.58], [5.14, 10.67, 36.13], [5.14, 2.98, 34.9], [2.21, 10.03, 34.4], [0.72, 11.2, 33.94], [0.66, 3.43, 32.68], [0.68, 0.22, 32.29], [5.11, 1.19, 31.74], [5.09, 3.26, 31.42], [0.87, 10.73, 31.01]], "relaxed_positions_A": [[1.12, 1.36, 6.78], [4.75, 10.45, 6.79], [4.07, 4.54, 6.79], [1.8, 7.26, 6.79], [1.06, 10.87, 6.92], [4.81, 0.95, 6.92], [4.0, 6.84, 6.92], [1.88, 4.95, 6.92], [0.33, 2.7, 8.6], [5.56, 9.1, 8.59], [2.61, 8.61, 8.6], [3.27, 3.2, 8.6], [1.44, 4.42, 8.88], [4.43, 7.38, 8.88], [1.5, 10.32, 8.88], [4.38, 1.48, 8.88], [5.88, 5.9, 8.95], [2.94, 11.8, 8.95], [5.88, 11.8, 9.42], [2.94, 5.9, 9.42], [1.17, 1.44, 10.96], [4.7, 10.37, 10.96], [4.11, 4.47, 10.96], [1.76, 7.35, 10.96], [1.34, 9.96, 10.95], [4.55, 1.85, 10.95], [4.27, 7.75, 10.95], [1.61, 4.05, 10.95], [0.0, 0.0, 12.61], [2.94, 5.9, 12.61], [0.0, 5.9, 12.82], [2.94, 0.0, 12.82], [4.46, 7.37, 13.0], [1.42, 4.43, 13.0], [4.36, 1.47, 13.0], [1.52, 10.34, 13.0], [5.7, 8.99, 13.26], [0.18, 2.82, 13.26], [3.12, 3.09, 13.26], [2.76, 8.72, 13.26], [1.23, 1.52, 15.05], [4.65, 10.28, 15.05], [4.17, 4.38, 15.05], [1.71, 7.42, 15.05], [1.18, 10.69, 15.05], [4.7, 1.11, 15.05], [4.12, 7.01, 15.05], [1.76, 4.79, 15.05], [0.18, 2.82, 16.84], [5.7, 8.99, 16.84], [2.76, 8.72, 16.84], [3.12, 3.09, 16.84], [1.42, 4.43, 17.1], [4.46, 7.37, 17.1], [1.52, 10.34, 17.1], [4.36, 1.47, 17.1], [0.0, 5.9, 17.28], [2.94, 0.0, 17.28], [0.0, 0.0, 17.49], [2.94, 5.9, 17.49], [1.19, 1.45, 19.15], [4.69, 10.35, 19.15], [4.13, 4.45, 19.15], [1.75, 7.35, 19.15], [1.32, 9.95, 19.15], [4.56, 1.86, 19.15], [4.26, 7.76, 19.15], [1.62, 4.04, 19.15], [0.0, 0.0, 20.8], [2.94, 5.9, 20.8], [0.0, 5.9, 21.01], [2.94, 0.0, 21.01], [4.46, 7.37, 21.19], [1.42, 4.43, 21.19], [4.36, 1.47, 21.19], [1.52, 10.34, 21.19], [5.7, 8.99, 21.46], [0.18, 2.82, 21.46], [3.12, 3.09, 21.46], [2.76, 8.72, 21.46], [1.23, 1.52, 23.24], [4.65, 10.28, 23.24], [4.17, 4.38, 23.24], [1.71, 7.42, 23.24], [1.18, 10.69, 23.24], [4.7, 1.11, 23.24], [4.12, 7.01, 23.24], [1.76, 4.79, 23.24], [0.16, 2.84, 24.94], [5.7, 8.99, 25.1], [2.78, 8.74, 24.94], [3.12, 3.09, 25.1], [1.37, 4.46, 25.28], [4.41, 7.39, 25.32], [1.58, 10.36, 25.28], [4.41, 1.49, 25.32], [5.82, 5.89, 25.43], [3.01, 11.79, 25.43], [0.04, 11.81, 25.64], [2.9, 5.9, 25.64], [1.35, 1.52, 27.23], [4.85, 10.31, 27.25], [3.97, 4.4, 27.25], [1.58, 7.42, 27.23], [1.43, 9.92, 27.35], [4.69, 1.95, 27.37], [4.13, 7.85, 27.37], [1.51, 4.02, 27.35], [0.24, 0.01, 28.77], [2.7, 5.92, 28.77], [5.79, 6.14, 28.49], [3.03, 0.24, 28.49], [4.23, 7.12, 29.32], [1.03, 4.71, 29.3], [4.59, 1.21, 29.32], [1.91, 10.61, 29.3], [5.3, 8.59, 30.24], [0.38, 2.78, 29.87], [3.53, 2.69, 30.25], [2.56, 8.68, 29.87], [5.15, 5.39, 53.7], [5.15, 6.82, 52.64], [5.15, 8.68, 52.99], [3.68, 9.79, 52.73], [3.68, 6.67, 51.55], [5.15, 4.44, 50.85], [3.68, 5.47, 50.1], [5.15, 6.54, 49.52], [3.68, 4.77, 48.38], [5.15, 7.33, 47.91], [3.68, 8.36, 47.73], [5.15, 4.29, 47.25], [5.15, 6.16, 46.46], [5.15, 9.95, 45.88], [3.68, 5.92, 45.09], [3.68, 7.76, 44.61], [5.15, 8.78, 44.43], [5.15, 5.44, 43.97], [5.15, 9.53, 42.74], [5.15, 4.78, 42.25], [3.68, 5.92, 41.75], [3.68, 10.01, 40.53], [3.68, 6.67, 40.06], [5.15, 7.7, 39.88], [5.15, 9.54, 39.4], [3.68, 5.51, 38.61], [3.68, 9.3, 38.03], [5.15, 5.26, 37.24], [5.15, 7.1, 36.76], [3.68, 8.13, 36.58], [3.68, 4.79, 36.13], [3.68, 8.89, 34.91], [0.73, 4.13, 34.39], [5.15, 5.32, 33.93], [5.1, 9.39, 32.73], [5.19, 6.11, 32.27], [3.71, 7.09, 31.75], [3.73, 9.15, 31.42], [5.19, 5.08, 30.74], [3.68, 11.29, 53.7], [3.68, 0.92, 52.64], [3.68, 2.77, 52.99], [2.21, 3.89, 52.73], [2.21, 0.77, 51.55], [3.68, 10.35, 50.85], [2.21, 11.37, 50.1], [3.68, 0.64, 49.52], [2.21, 10.67, 48.38], [3.68, 1.43, 47.91], [2.21, 2.46, 47.73], [3.68, 10.2, 47.25], [3.68, 0.26, 46.46], [3.68, 4.05, 45.88], [2.21, 0.02, 45.09], [2.21, 1.85, 44.61], [3.68, 2.88, 44.43], [3.68, 11.34, 43.97], [3.68, 3.63, 42.74], [3.68, 10.68, 42.25], [2.21, 0.02, 41.75], [2.21, 4.11, 40.53], [2.21, 0.77, 40.06], [3.68, 1.8, 39.88], [3.68, 3.64, 39.4], [2.21, 11.41, 38.61], [2.21, 3.39, 38.03], [3.68, 11.17, 37.24], [3.68, 1.2, 36.76], [2.21, 2.22, 36.58], [2.2, 10.68, 36.12], [2.21, 2.99, 34.89], [5.14, 10.05, 34.42], [3.67, 11.22, 33.93], [3.72, 3.49, 32.73], [3.63, 0.21, 32.27], [2.15, 1.24, 32.16], [2.24, 3.04, 31.66], [3.64, 10.98, 30.74], [2.21, 5.39, 53.7], [2.21, 6.82, 52.64], [2.21, 8.68, 52.99], [0.74, 9.79, 52.73], [0.74, 6.67, 51.55], [2.21, 4.44, 50.85], [0.74, 5.47, 50.1], [2.21, 6.54, 49.52], [0.74, 4.77, 48.38], [2.21, 7.33, 47.91], [0.74, 8.36, 47.73], [2.21, 4.29, 47.25], [2.21, 6.16, 46.46], [2.21, 9.95, 45.88], [0.74, 5.92, 45.09], [0.74, 7.76, 44.61], [2.21, 8.78, 44.43], [2.21, 5.44, 43.97], [2.21, 9.53, 42.74], [2.21, 4.78, 42.25], [0.74, 5.92, 41.75], [0.74, 10.01, 40.53], [0.74, 6.67, 40.06], [2.21, 7.7, 39.88], [2.21, 9.54, 39.4], [0.74, 5.51, 38.61], [0.74, 9.3, 38.03], [2.21, 5.26, 37.24], [2.21, 7.1, 36.76], [0.74, 8.13, 36.58], [0.74, 4.78, 36.12], [0.74, 8.89, 34.89], [3.69, 4.14, 34.42], [2.23, 5.3, 33.93], [2.28, 9.31, 32.69], [2.27, 6.12, 32.28], [0.79, 7.14, 32.16], [0.7, 8.95, 31.66], [2.07, 4.83, 31.01], [0.74, 11.29, 53.7], [0.74, 0.92, 52.64], [0.74, 2.77, 52.99], [5.15, 3.89, 52.73], [5.15, 0.77, 51.55], [0.74, 10.35, 50.85], [5.15, 11.37, 50.1], [0.74, 0.64, 49.52], [5.15, 10.67, 48.38], [0.74, 1.43, 47.91], [5.15, 2.46, 47.73], [0.74, 10.2, 47.25], [0.74, 0.26, 46.46], [0.74, 4.05, 45.88], [5.15, 0.02, 45.09], [5.15, 1.85, 44.61], [0.74, 2.88, 44.43], [0.74, 11.34, 43.97], [0.74, 3.63, 42.74], [0.74, 10.68, 42.25], [5.15, 0.02, 41.75], [5.15, 4.11, 40.53], [5.15, 0.77, 40.06], [0.74, 1.8, 39.88], [0.74, 3.64, 39.4], [5.15, 11.41, 38.61], [5.15, 3.39, 38.03], [0.74, 11.17, 37.24], [0.74, 1.2, 36.76], [5.15, 2.22, 36.58], [5.14, 10.69, 36.13], [5.15, 2.99, 34.91], [2.21, 10.03, 34.39], [0.72, 11.2, 33.93], [0.67, 3.4, 32.69], [0.68, 0.22, 32.28], [5.11, 1.19, 31.75], [5.09, 3.25, 31.42], [0.87, 10.73, 31.01]], "largest_force_eV_per_A": 0.066}, "notes_on_the_results": {"warnings": ["The crystals have begun to react or mix, and the values include that. These atoms have lost at least half of their shortest bonds to their own crystal, and are bonded to the other: 2 O of PbZrO₃ (from Zr to Ga)."]}, "run_times": ["structure search with the learned potential PET-MAD and D3 (276 atoms): 1,047 s on 16 vCPUs (AMD EPYC).", "r²SCAN+rVV10 potentials and edges of a bulk crystal in our DFT code, 2 runs (13 to 40 atoms): 10 to 16 s each on 16 vCPUs (Intel Xeon).", "HSE06 band edges of a bulk crystal in our DFT code (40 atoms): 50 s on 60 vCPUs (AMD EPYC).", "HSE06 band edges of a bulk crystal in our DFT code (13 atoms): 13 s on 16 vCPUs (Intel Xeon).", "r²SCAN+rVV10 relaxation of a slab in our DFT code, 7 runs (120 to 276 atoms): 129 to 1,641 s each on 16 vCPUs (AMD EPYC, Intel Xeon).", "r²SCAN+rVV10 single point of a slab in our DFT code, 7 runs (120 to 276 atoms): 57 to 546 s each on 16 vCPUs (AMD EPYC, Intel Xeon)."]}